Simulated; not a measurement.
{"property": "nucleation of a metal on a surface: a small cluster, flat against heaped", "metal": "W", "atoms": 5, "substrate": "Cu(100)", "series": ["W clusters on Cu(100), by the number of atoms", "Clusters of 5 atoms on Cu(100), by the metal", "Clusters of 5 W atoms, by the substrate"], "slab": "The slab was cut from the bulk crystal, and its lowest 32 atoms are held. Its cell has 80 atoms.", "method": "Plane-wave PAW DFT, with a dipole correction, a 3×3 k-mesh and 0.15 eV of Gaussian smearing, from which the energies are extrapolated to none. r²SCAN+rVV10 (cutoff 450 eV) chose the structures. RPBE (420 eV) and PBEsol (420 eV) relaxed those again wherever they give a value, with no wider search. Each of these has its own lattice constant. In the DFT code each final energy had a search for lower electronic states with collinear spins, which doesn't try every magnetic order. There is no spin–orbit, zero-point or thermal term, and no vibrations were calculated. The free atom is in each method's lowest state, which needn't be the real atom's.", "search": "The learned potentials PET-MAD-S v1.6.0 and PET-OMat-S v1.0.0 (with D3) relaxed 200 random, grown and altered starts, and any that split or came within 4.3 Å of its periodic image was dropped. r²SCAN+rVV10 at 450 eV on a 2×2 k-mesh shifted off Γ began to relax 13 of their low structures, and went on with 5, of which 3 had the full settings. A potential also chose some of the relaxations' steps, but every structure here ends on DFT's own forces (at most 0.06 eV/Å, or 0.08 in the other relaxed methods).", "definitions": "A cluster is heaped if an atom sits on top of others, or stands over 1.2 Å above one and clearly further from the slab, so an upright one counts. Any other is called flat, and can be tilted, puckered or even three-dimensional. Either may be a saddle. One under which a bond of the slab has parted counts apart, as reacted. Reactions, alloying and defects weren't searched for. But for their difference, the energies are of the lower of flat and heaped, and a positive binding is a gain.", "known_errors": "This method missed our own marks against measurements. In r²SCAN+rVV10, dimers' binding on metals had a median error of 47% (0.09 eV; always guessing the measured median gives 34%), too strong in 6 of 14, with the right sign in 10 of 11 changes over 0.1 eV. Lone atoms' binding, nearly all on metals, had a median error of 26% (0.53 eV; always guessing the measured median gives 15%), too strong in 21 of 26, with the right sign in 48 of 62 changes over 0.1 eV. Whether the flat cluster of six is the lower gave the observed wetting in 50 of 59 pairs, and wrongly said 'wets' in 9 and 'does not wet' in 0, while guessing that metals alone are wetted gets 50. No nitride, silica or passivated face was among these. A search of twice the effort from another seed, on 25 random pairs of this sort, ended over 0.1 eV lower for 8 of 129 structures and as much higher for 1 (by at most 1.2 eV, or 11% of that one's binding against free atoms). It found 6 forms that the first hadn't, and missed 3. With a denser mesh (and a metal one layer thicker) or a wider sheet, the binding per atom of 12 clusters of four against free atoms moved by at most 0.09 eV (2%). Heaped less flat moved by at most 0.11 eV (10% of its mean size), but for one case whose new search missed the lowest heap, by 2.0 eV.", "doubts": ["Some of these results are doubtful; see the notes after them."], "energies_eV": {"heaped less flat, for the whole cluster (positive if flat is lower)": {"r²SCAN+rVV10": -0.94, "RPBE": -1.17, "PBEsol": -0.92}, "binding per atom, against lone adatoms": {"r²SCAN+rVV10": 2.41, "RPBE": 2.48, "PBEsol": 2.68}, "binding of the last atom, against a lone adatom": {"r²SCAN+rVV10": 2.62, "RPBE": 2.86, "PBEsol": 2.91}, "energy per atom over the bulk metal": {"r²SCAN+rVV10": 2.41, "RPBE": 2.2, "PBEsol": 2.31}, "binding per atom, against free atoms": {"r²SCAN+rVV10": 5.94, "RPBE": 5.46, "PBEsol": 6.83}, "binding against two clusters, of 3 and 2 atoms": {"r²SCAN+rVV10": 3.03, "RPBE": 3.03, "PBEsol": 3.04}}, "agreement_on_the_sign": {"heaped less flat, for the whole cluster (positive if flat is lower)": "all 3 methods agree", "binding per atom, against lone adatoms": "all 3 methods agree"}, "reacted_over_the_lowest_intact_in_r²SCAN+rVV10_eV": -0.57, "structures_in_r²SCAN+rVV10": {"surface_cell_ang": [[10.07, 0.0], [0.0, 10.07]], "flat": {"shape": "planar", "raised_atoms": 0, "distances_between_neighbours_ang": [2.31, 2.39, 2.44, 2.49, 2.54, 2.68, 2.89], "each_atom's_nearest_in_the_slab_ang": ["Cu 2.48, Cu 2.56, Cu 2.64, Cu 2.83", "Cu 2.61, Cu 2.61, Cu 2.64, Cu 2.86", "Cu 2.53, Cu 2.57, Cu 2.76, Cu 2.84", "Cu 2.51, Cu 2.67, Cu 2.74", "Cu 2.55, Cu 2.57, Cu 2.64, Cu 2.78"], "heights_over_the_clean_slab's_highest_atom_but_H_ang": [1.91, 1.93, 1.88, 2.05, 1.91], "largest_move_of_a_slab_atom_but_H_ang": 0.22, "bader_charge_e": 0.84, "atoms'_Hirshfeld_moments_muB": [1.2, -0.2, 0.4, 0.3, 0.3], "moment_of_the_cell_muB": 2.2, "work_function_eV": 4.26, "binding_within_the_cluster_lifted_off_and_frozen_eV": 15.3, "binding_of_that_frozen_cluster_to_the_slab_eV": 13.45, "distance_to_its_periodic_image_ang": 5.2, "atoms_from_its_middle_ang": ["W -0.57 2.70 -0.02", "W -0.94 0.29 -0.01", "W 1.38 0.86 -0.06", "W 1.19 -1.66 0.11", "W -1.05 -2.19 -0.02"], "nearest_slab_atoms_ang": ["Cu 0.27 1.74 -2.15", "Cu 0.24 -0.80 -2.06", "Cu 0.29 -3.36 -1.84", "Cu 0.31 4.24 -1.87", "Cu 2.82 1.78 -1.97", "Cu -2.29 -3.39 -1.93", "Cu -2.35 -0.85 -1.88", "Cu -2.30 1.72 -1.76", "Cu 2.77 -0.73 -1.82", "Cu -2.19 4.20 -1.80", "Cu 2.76 -3.23 -1.81"]}, "heaped": {"shape": "three-dimensional", "raised_atoms": 1, "distances_between_neighbours_ang": [2.47, 2.47, 2.48, 2.48, 2.52, 2.52, 2.52, 2.52], "each_atom's_nearest_in_the_slab_ang": ["Cu 2.61, Cu 2.62, Cu 2.63, Cu 2.64", "Cu 2.61, Cu 2.62, Cu 2.63, Cu 2.64", "Cu 2.60, Cu 2.63, Cu 2.63, Cu 2.64", "Cu 3.62", "Cu 2.60, Cu 2.62, Cu 2.63, Cu 2.64"], "heights_over_the_clean_slab's_highest_atom_but_H_ang": [1.91, 1.91, 1.91, 3.63, 1.91], "largest_move_of_a_slab_atom_but_H_ang": 0.1, "bader_charge_e": 1.02, "atoms'_Hirshfeld_moments_muB": [0.0, 0.0, 0.0, 0.0, 0.0], "moment_of_the_cell_muB": 0.0, "work_function_eV": 3.91, "binding_within_the_cluster_lifted_off_and_frozen_eV": 17.81, "binding_of_that_frozen_cluster_to_the_slab_eV": 11.88, "distance_to_its_periodic_image_ang": 7.5, "atoms_from_its_middle_ang": ["W -1.26 1.26 -0.34", "W -1.26 -1.26 -0.34", "W 1.26 -1.26 -0.35", "W 0.01 0.00 1.37", "W 1.26 1.26 -0.35"], "nearest_slab_atoms_ang": ["Cu 0.00 0.00 -2.24", "Cu -2.53 2.54 -2.24", "Cu -2.53 -2.54 -2.24", "Cu 2.54 2.54 -2.24", "Cu 2.54 -2.54 -2.24", "Cu 0.00 -2.61 -2.22", "Cu -2.61 0.00 -2.22", "Cu 0.00 2.61 -2.22", "Cu 2.61 0.00 -2.22"]}, "reacted": {"shape": "three-dimensional", "distances_between_neighbours_ang": [2.32, 2.43, 2.45, 2.46, 2.5, 2.65, 2.85], "each_atom's_nearest_in_the_slab_ang": ["Cu 2.59, Cu 2.63, Cu 2.84", "Cu 2.53, Cu 2.66, Cu 2.73", "Cu 2.53, Cu 2.58, Cu 2.59, Cu 2.60, Cu 2.60, Cu 2.62", "Cu 2.57, Cu 2.58, Cu 2.58, Cu 2.77", "Cu 2.57, Cu 2.63, Cu 2.73, Cu 2.75"], "heights_over_the_clean_slab's_highest_atom_but_H_ang": [1.94, 2.07, 0.16, 1.9, 1.98], "slab_bonds_parted": {"Cu–Cu": 7}, "largest_move_of_a_slab_atom_but_H_ang": 4.33, "bader_charge_e": 1.14, "atoms'_Hirshfeld_moments_muB": [0.0, 0.0, 0.0, 0.0, 0.0], "moment_of_the_cell_muB": 0.0, "work_function_eV": 4.1, "distance_to_its_periodic_image_ang": 6.5, "atoms_from_its_middle_ang": ["W 1.37 0.90 0.33", "W 0.93 -1.55 0.46", "W 0.10 2.04 -1.45", "W -1.36 -1.90 0.29", "W -1.04 0.50 0.37"], "nearest_slab_atoms_ang": ["Cu 0.04 4.57 -1.54", "Cu 0.04 -0.56 -1.70", "Cu -2.52 -3.14 -1.64", "Cu 0.04 -3.07 -1.53", "Cu 1.33 3.25 -3.37", "Cu -2.52 -0.61 -1.63", "Cu 2.70 1.99 -1.62", "Cu -2.49 1.98 -1.45", "Cu -1.23 3.23 -3.34", "Cu 2.56 -0.56 -1.50", "Cu -3.66 0.53 0.14", "Cu 1.33 0.71 -3.37", "Cu -1.23 0.73 -3.34", "Cu 2.52 -3.05 -1.49"]}}, "lone_adatom": {"binding_against_the_free_atom_eV": {"r²SCAN+rVV10": 3.53, "RPBE": 2.97, "PBEsol": 4.15}, "in_r²SCAN+rVV10": {"each_atom's_nearest_in_the_slab_ang": ["Cu 2.50, Cu 2.50, Cu 2.50, Cu 2.50"], "heights_over_the_clean_slab's_highest_atom_but_H_ang": [1.73], "largest_move_of_a_slab_atom_but_H_ang": 0.07, "bader_charge_e": 0.26, "atoms'_Hirshfeld_moments_muB": [3.3], "moment_of_the_cell_muB": 4.0, "work_function_eV": 4.29}}, "free_atom's_unpaired_electrons": {"r²SCAN+rVV10": 6.0, "RPBE": 6.0, "PBEsol": 6.0}, "bulk_metal_cohesive_energy_eV": {"r²SCAN+rVV10": 8.35, "RPBE": 7.65, "PBEsol": 9.14}, "clean_slab_in_r²SCAN+rVV10": {"work_function_eV": 4.6}, "other_runs": "Those of the lone adatom, the clean slab and the other references are in this pair's record of two atoms, and each smaller cluster's in its own.", "notes_on_the_results": {"doubts": ["With 5 W a reacted structure lies lower in r²SCAN+rVV10, so the intact ones that the energies use are only metastable."]}, "run_times": ["search for a cluster's structures on the learned potential PET-MAD-S v1.6.0 (85 atoms): 565 s on 8 vCPUs (AMD EPYC).", "search for a cluster's structures on the learned potential PET-OMat-S v1.0.0 (85 atoms): 387 s on 8 vCPUs (AMD EPYC).", "r²SCAN+rVV10 points of a first look at a cluster (first steps chosen on PET-MAD-S v1.6.0, corrected to them), in the DFT code, 7 runs (85 atoms): 295 to 858 s each on 8 vCPUs (AMD EPYC, Intel Xeon).", "r²SCAN+rVV10 points of a first look at a cluster (first steps chosen on PET-OMat-S v1.0.0, corrected to them), in the DFT code, 6 runs (85 atoms): 319 to 852 s each on 8 vCPUs (AMD EPYC, Intel Xeon).", "r²SCAN+rVV10 points that relax a cluster (first steps chosen on PET-MAD-S v1.6.0, corrected to them), in the DFT code (85 atoms): 708 s on 8 vCPUs (AMD EPYC).", "r²SCAN+rVV10 points that relax a cluster (first steps chosen on PET-OMat-S v1.0.0, corrected to them), in the DFT code, 2 runs (85 atoms): 110 to 784 s each on 8 vCPUs (AMD EPYC, Intel Xeon).", "r²SCAN+rVV10 points that relax a cluster, with the search for lower states (first steps chosen on PET-MAD-S v1.6.0, corrected to them), in the DFT code (85 atoms): 2,017 s on 16 vCPUs (Intel Xeon).", "r²SCAN+rVV10 points that relax a cluster, with the search for lower states (first steps chosen on PET-OMat-S v1.0.0, corrected to them), in the DFT code, 2 runs (85 atoms): 1,889 to 6,266 s each on 16 vCPUs (Intel Xeon).", "RPBE points that relax a cluster, with the search for lower states (first steps chosen on PET-MAD-S v1.6.0, corrected to them), in the DFT code (85 atoms): 2,340 s on 16 vCPUs (Intel Xeon Platinum 8488C).", "PBEsol points that relax a cluster, with the search for lower states (first steps chosen on PET-MAD-S v1.6.0, corrected to them), in the DFT code (85 atoms): 1,350 s on 16 vCPUs (Intel Xeon).", "r²SCAN+rVV10 single points of a cluster lifted off its slab, with the search for lower states, in the DFT code, 2 runs (5 atoms): 312 to 363 s each on 8 vCPUs (AMD EPYC 9755).", "RPBE points that relax a cluster, with the search for lower states (first steps chosen on PET-OMat-S v1.0.0, corrected to them), in the DFT code (85 atoms): 811 s on 16 vCPUs (Intel Xeon 6975P-C).", "PBEsol points that relax a cluster, with the search for lower states (first steps chosen on PET-OMat-S v1.0.0, corrected to them), in the DFT code (85 atoms): 795 s on 16 vCPUs (AMD EPYC 9755)."]}